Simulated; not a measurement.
{"material": "Pm-3m ZrRu(110) on Cc Cu₂SnS₃(010)", "family": "metals on semiconductors and insulators", "design": {"substrate": "Cu2SnS3", "film": "ZrRu", "fit": 1}, "method": "One abrupt interface between two stoichiometric slabs in vacuum, at 0 K, with the film strained to the substrate. Each crystal was relaxed beforehand in r²SCAN+rVV10 in VASP. The learned potential PET-MAD ranked its faces and endings, and with D3 chose the arrangement, and but for a ferromagnet set the film's thinning and inner displacements and each slab's far face, which DFT holds as they are. r²SCAN+rVV10 in our DFT code (PAW, 480 eV, dipole correction) relaxed up to 6 Å on each side of the interface, and the same atoms of each slab alone, for up to three pairs of endings. The values are those of the pair with the highest work of separation less what its two cuts cost in the potential. Band edges are those of the unstrained bulk crystals in HSE06, plus any spin–orbit shift from r²SCAN in VASP, lined up by the atoms' potentials in each slab's middle, and followed to the interface along any field there.", "check_against_measurements": {"summary": "The barriers were compared with published measurements on 249 pairs, whatever face was measured and with a pair's two barriers related by its measured gap, and were 0.45 eV off for electrons and 0.53 for holes (root mean square), with the largest misses on wide gaps. Their differences between two substrates under one metal beat predicting none, though for electrons only narrowly without the gaps of over 5 eV, but those between two metals on one substrate didn't: they were 0.44 eV off against 0.38, though 70% of those measured at 0.2 eV or more had the right sign. The works were compared with those of 62 pairs, mostly from liquid drops on ceramics or glass and then raised by 28% (the median by which the solid metals' calculated surface energies exceed their liquids' measured surface tensions), and were 0.76 J/m² too high on average, most of all on nitrides, SiC and diamond, and their differences were worse than predicting none (1.04 against 0.54 J/m²). The dipole is unchecked. Where two metals' barriers were calculated to differ by 0.65 eV or more, the measured difference was typically a third of that, so a ranking of metals is the calculation's, and may not hold in real contacts. The 25 electron barriers that were calculated at 0.6 eV or less, with 1.5 eV or more for holes, were 0.5 eV too low on average. About a fifth of the library was added after this comparison: most of its magnets, ordered alloys and semimetals, every crystal of over 24 atoms, and those with Pr, Nd or a noble gas. Eleven electron barriers with those metals, seven of them Cr's, were then 0.77 eV off, or 0.43 without Cr on BN, which was 2.2 eV too low. Three more were stopped unfinished.", "properties": {"electron barrier": {"bar": "missed, with an error in a change of substrate of 0.63 eV, against a bar of 0.40 and 1.31 for predicting no change", "least_change_taken_as_resolved": "0.65 eV"}, "hole barrier": {"bar": "missed, with an error in a change of substrate of 0.80 eV, against a bar of 0.40 and 1.71 for predicting no change", "least_change_taken_as_resolved": "0.8 eV"}}, "failed": {"a barrier's change between two metals on one substrate": "an error of 0.44 eV, against a bar of 0.40 and 0.38 for predicting no change", "work of separation": "an error in a change of 1.04 J/m², against a bar of 0.45 and 0.54 for predicting no change"}}, "known_limit": "Against measurements of liquid metals on crystals with a gap, this method's works of separation did worse than predicting no change. They are those of ideal, clean faces, and can be many times the measured ones, above all on diamond, SiC and nitrides. Where a line on other endings gives only their values, their warnings weren't printed. Such an ending may have a field, charge in its bands, next to no gap or rearranged atoms, as about half of those in a test of junctions did. Our DFT code often warns that a k-mesh, which is shifted off Γ, lacks the crystal's symmetry. For 107 bulk crystals with that warning, the HSE06 gaps were within 0.1 eV of VASP's. Its effect on the slabs is untested.", "warnings": ["Nothing tests whether the two crystals would react, or whether this interface could be grown. Other faces, endings or oxygen contents can give very different values."], "caution": "Some of these results are doubtful; see the notes after them.", "substrate": {"formula": "Cu2SnS3", "space_group": "Cc", "lattice_lengths_A": [6.613, 11.466, 6.634], "face": "(010)", "cells_in_the_ending": 1, "outer_planes_before_relaxing": "CuSnS₂, Cu₂S₂ at 1.9 Å", "hse06_gap_eV": 0.6, "spin_orbit_coupling_included": true, "bare_ionisation_energy_eV": 5.6, "bare_electron_affinity_eV": 5.0}, "film": {"formula": "ZrRu", "space_group": "Pm-3m", "lattice_lengths_A": [3.254, 3.254, 3.254], "face": "(110)", "cells_in_the_ending": 1, "outer_planes_before_relaxing": "ZrRu, ZrRu at 2.3 Å", "bare_work_function_eV": 4.34}, "fit": "6 cells of ZrRu(110) on 2 of Cu₂SnS₃(010), with [1-12] along [101], in 82.7 Å² and 156 atoms; the film is strained by −3.9% and −4.3% in the plane and +3.6% along its normal", "values": {"electron_barrier_eV": -0.25, "hole_barrier_eV": 0.85, "work_of_separation_J_per_m2": 2.7, "shortest_distance_across_A": 2.45, "interface_dipole_eV": -0.41}, "standard_errors": {"electron_barrier_eV": 0.25, "hole_barrier_eV": 0.25}, "definitions": {"electron_barrier_eV": "The substrate's conduction edge less the Fermi level.", "hole_barrier_eV": "The Fermi level less the substrate's valence edge.", "work_of_separation_J_per_m2": "The energy to part the interface into two relaxed slabs, with the film still strained.", "shortest_distance_across_A": "The shortest distance between an atom of the substrate and one of the film.", "interface_dipole_eV": "How far joining raises the film's levels against the substrate's, from where a common vacuum level puts them.", "standard_errors": "Rough allowances for tied endings, a field in a slab or charge in r²SCAN's bands. They aren't statistical, and leave out the method's own error."}, "search": ["the learned potential PET-MAD, with D3's dispersion, relaxed 32 placings of 2 pairs of endings, and has a work of separation of 2.89 J/m² for this one", "Cu₂SnS₃ ends, before relaxing and in one cell of its face, in CuSnS₂, Cu₂S₂ at 1.9 Å", "ZrRu ends, before relaxing and in one cell of its face, in ZrRu, ZrRu at 2.3 Å"], "other_endings": ["in the same DFT with Cu₂SnS₃ ending in CuS, CuSnS₂ at 2.0 Å, which ranks 0.19 J/m² behind: electron barrier 0.11 eV, hole barrier 0.49 eV, dipole −0.97 eV and work of separation 2.53 J/m²"], "bonding": "shortest distance across 2.45 Å (Ru–S, the film's atom first); contacts within 1.17 times their covalent radii and 0.7 Å of both atoms' shortest: Ru–S 4.8 per nm² at 2.45–2.64 Å, Ru–Sn 2.4 per nm² at 2.50–2.81 Å, Ru–Cu 2.4 per nm² at 2.55–2.60 Å, Zr–S 9.7 per nm² at 2.60–2.78 Å, Zr–Cu 4.8 per nm² at 2.80–3.01 Å, Zr–Sn 4.8 per nm² at 2.91–3.18 Å", "structure": {"cell_A": [[-4.388, 6.25, 0.0], [-8.837, -6.25, 0.0], [0.0, 0.0, 46.08]], "symbols": "Cu S S Sn S Cu Cu S Sn S S Cu Cu S S Sn S Cu Cu S Sn S S Cu Cu S S Sn S Cu Cu S Sn S S Cu Cu S S Sn S Cu Cu S Sn S S Cu Cu S S Sn S Cu Cu S Sn S S Cu Cu S S Sn S Cu Cu S Sn S S Cu Cu S S Sn S Cu Cu S Sn S S Cu Cu S S Sn S Cu Cu S Sn S S Cu Zr Ru Zr Ru Zr Ru Zr Ru Zr Ru Zr Ru Zr Ru Zr Ru Zr Ru Zr Ru Zr Ru Zr Ru Zr Ru Zr Ru Zr Ru Zr Ru Zr Ru Zr Ru Zr Ru Zr Ru Zr Ru Zr Ru Zr Ru Zr Ru Zr Ru Zr Ru Zr Ru Zr Ru Zr Ru Zr Ru", "substrate_atoms": 96, "positions_from_the_learned_potential_A": [[-8.49, -5.97, 7.26], [-8.68, -3.86, 6.58], [-10.97, -0.59, 6.53], [-10.73, -2.85, 7.2], [-7.78, -0.8, 8.5], [-5.5, 3.14, 8.53], [-3.36, -0.04, 8.52], [-3.37, 2.29, 8.73], [-13.15, -0.06, 10.41], [-8.86, -3.8, 10.45], [-10.86, -0.77, 10.52], [-11.06, -3.06, 10.51], [-3.33, 0.07, 12.41], [-3.13, 2.35, 12.45], [-7.75, -0.66, 12.51], [-5.42, 3.09, 12.55], [-11.05, -0.79, 14.21], [-10.98, -3.07, 14.33], [-6.56, 0.06, 14.36], [-8.86, -3.91, 14.47], [-9.84, -0.04, 16.14], [-3.33, 2.46, 16.18], [-7.55, -0.77, 16.24], [-7.75, -3.05, 16.27], [-8.86, -6.18, 18.14], [-8.66, -3.9, 18.18], [-11.05, -0.66, 18.24], [-10.95, -3.16, 18.28], [-7.75, -0.79, 19.95], [-5.45, 3.18, 20.06], [-3.25, 0.06, 20.09], [-3.33, 2.34, 20.21], [-13.14, -0.04, 21.87], [-8.86, -3.79, 21.91], [-10.85, -0.77, 21.97], [-11.05, -3.05, 22.01], [-3.25, 0.16, 23.78], [-3.09, 2.4, 23.97], [-7.76, -0.64, 24.0], [-5.39, 3.09, 24.0], [-11.04, -0.81, 25.52], [-2.24, 3.19, 25.96], [-6.61, 0.03, 25.9], [-8.94, -3.93, 25.93], [-10.22, 0.14, 27.56], [-3.28, 2.54, 27.91], [-7.63, -0.65, 27.85], [-8.36, -2.98, 27.84], [-6.26, 0.28, 7.26], [-6.45, 2.39, 6.58], [-4.36, -0.59, 6.53], [-4.12, -2.85, 7.2], [-1.16, -0.8, 8.5], [-7.73, -3.11, 8.53], [-9.97, -0.04, 8.52], [-9.98, 2.29, 8.73], [-6.54, -0.06, 10.41], [-6.63, 2.45, 10.45], [-4.25, -0.77, 10.52], [-4.45, -3.06, 10.51], [-9.94, 0.07, 12.41], [-9.74, 2.35, 12.45], [-1.13, -0.66, 12.51], [-7.64, -3.16, 12.55], [-4.44, -0.79, 14.21], [-4.37, -3.07, 14.33], [-8.78, -6.19, 14.36], [-6.64, 2.34, 14.47], [-3.22, -0.04, 16.14], [-5.55, -3.79, 16.18], [-5.32, 5.48, 16.24], [-5.52, 3.2, 16.27], [-6.64, 0.07, 18.14], [-6.44, 2.35, 18.18], [-4.44, -0.66, 18.24], [-8.72, 3.09, 18.28], [-1.14, -0.79, 19.95], [-7.67, -3.07, 20.06], [-9.87, 0.06, 20.09], [-5.55, -3.91, 20.21], [-6.53, -0.04, 21.87], [-6.63, 2.46, 21.91], [-4.24, -0.77, 21.97], [-4.44, -3.05, 22.01], [-9.9, 0.11, 23.8], [-9.76, 2.35, 23.9], [-1.14, -0.66, 24.0], [-7.66, -3.15, 24.02], [-4.52, -0.73, 25.45], [-4.29, -2.98, 25.66], [-13.09, 0.07, 25.8], [-6.63, 2.34, 25.96], [-3.74, -0.73, 27.68], [-5.25, -3.64, 27.76], [-0.83, -0.56, 27.84], [-5.72, 3.43, 27.65], [-9.37, -1.25, 39.55], [-10.09, 1.35, 39.24], [-8.63, 0.83, 37.1], [-10.84, -0.73, 37.08], [-9.37, -1.25, 34.68], [-10.1, 1.35, 34.68], [-8.62, 0.85, 32.28], [-10.83, -0.73, 32.31], [-9.35, -1.36, 29.94], [-10.12, 1.32, 30.05], [-4.95, 1.87, 39.55], [-5.67, 4.47, 39.24], [-4.21, 3.95, 37.1], [-6.42, 2.39, 37.08], [-4.95, 1.87, 34.68], [-5.68, 4.47, 34.68], [-4.22, 3.95, 32.29], [-6.42, 2.39, 32.26], [-4.95, 1.81, 29.79], [-5.69, 4.45, 30.04], [-12.3, -0.21, 39.55], [-8.64, -3.86, 39.24], [-7.18, -4.38, 37.1], [-0.55, 0.31, 37.08], [-12.31, -0.21, 34.68], [-8.65, -3.86, 34.68], [-7.16, -4.37, 32.3], [-0.55, 0.28, 32.3], [-12.34, -0.21, 29.83], [-8.63, -3.91, 30.21], [-7.88, 2.91, 39.55], [-4.22, -0.74, 39.24], [-2.76, -1.25, 37.1], [-4.97, -2.82, 37.08], [-7.89, 2.91, 34.68], [-4.23, -0.73, 34.68], [-2.75, -1.24, 32.27], [-4.96, -2.81, 32.26], [-7.85, 2.9, 29.71], [-4.21, -0.74, 30.13], [-2.01, 0.83, 39.55], [-2.74, 3.43, 39.24], [-10.11, -3.34, 37.1], [-3.49, 1.35, 37.08], [-2.02, 0.83, 34.68], [-2.74, 3.43, 34.68], [-10.13, -3.38, 32.33], [-3.49, 1.35, 32.28], [-1.95, 0.96, 29.65], [-2.74, 3.51, 30.08], [-6.43, -2.3, 39.55], [-7.16, 0.3, 39.24], [-5.69, -0.21, 37.1], [-7.9, -1.78, 37.08], [-6.44, -2.3, 34.68], [-7.16, 0.31, 34.68], [-5.7, -0.22, 32.31], [-7.9, -1.76, 32.3], [-6.42, -2.28, 29.71], [-7.16, 0.34, 30.03]], "relaxed_positions_A": [[-8.49, -5.97, 7.26], [-8.68, -3.86, 6.58], [-10.97, -0.59, 6.53], [-10.73, -2.85, 7.2], [-7.78, -0.8, 8.5], [-5.5, 3.14, 8.53], [-3.36, -0.04, 8.52], [-3.37, 2.29, 8.73], [-13.15, -0.06, 10.41], [-8.86, -3.8, 10.45], [-10.86, -0.77, 10.52], [-11.06, -3.06, 10.51], [-3.33, 0.07, 12.41], [-3.13, 2.35, 12.45], [-7.75, -0.66, 12.51], [-5.42, 3.09, 12.55], [-11.05, -0.79, 14.21], [-10.98, -3.07, 14.33], [-6.56, 0.06, 14.36], [-8.86, -3.91, 14.47], [-9.84, -0.04, 16.14], [-3.33, 2.46, 16.18], [-7.55, -0.77, 16.24], [-7.75, -3.05, 16.27], [-8.86, -6.18, 18.14], [-8.66, -3.9, 18.18], [-11.05, -0.66, 18.24], [-10.95, -3.16, 18.28], [-7.75, -0.79, 19.95], [-5.45, 3.18, 20.06], [-3.25, 0.06, 20.09], [-3.33, 2.34, 20.21], [-13.14, -0.04, 21.87], [-8.86, -3.79, 21.91], [-10.85, -0.77, 21.97], [-11.05, -3.05, 22.01], [-3.27, 0.1, 23.84], [-3.09, 2.36, 23.95], [-7.74, -0.65, 24.01], [-5.39, 3.06, 24.01], [-11.04, -0.85, 25.5], [-2.27, 3.14, 25.94], [-6.6, 0.03, 25.91], [-8.95, -3.94, 25.96], [-10.28, 0.08, 27.59], [-3.29, 2.56, 27.93], [-7.64, -0.64, 27.88], [-8.34, -2.96, 27.83], [-6.26, 0.28, 7.26], [-6.45, 2.39, 6.58], [-4.36, -0.59, 6.53], [-4.12, -2.85, 7.2], [-1.16, -0.8, 8.5], [-7.73, -3.11, 8.53], [-9.97, -0.04, 8.52], [-9.98, 2.29, 8.73], [-6.54, -0.06, 10.41], [-6.63, 2.45, 10.45], [-4.25, -0.77, 10.52], [-4.45, -3.06, 10.51], [-9.94, 0.07, 12.41], [-9.74, 2.35, 12.45], [-1.13, -0.66, 12.51], [-7.64, -3.16, 12.55], [-4.44, -0.79, 14.21], [-4.37, -3.07, 14.33], [-8.78, -6.19, 14.36], [-6.64, 2.34, 14.47], [-3.22, -0.04, 16.14], [-5.55, -3.79, 16.18], [-5.32, 5.48, 16.24], [-5.52, 3.2, 16.27], [-6.64, 0.07, 18.14], [-6.44, 2.35, 18.18], [-4.44, -0.66, 18.24], [-8.72, 3.09, 18.28], [-1.14, -0.79, 19.95], [-7.67, -3.07, 20.06], [-9.87, 0.06, 20.09], [-5.55, -3.91, 20.21], [-6.53, -0.04, 21.87], [-6.63, 2.46, 21.91], [-4.24, -0.77, 21.97], [-4.44, -3.05, 22.01], [-9.88, 0.1, 23.81], [-9.76, 2.34, 23.9], [-1.14, -0.68, 23.99], [-7.67, -3.16, 24.05], [-4.49, -0.73, 25.56], [-4.34, -3.0, 25.68], [-13.09, 0.05, 25.76], [-6.64, 2.34, 25.95], [-3.53, -0.89, 27.76], [-5.29, -3.69, 27.79], [-0.8, -0.51, 27.86], [-5.78, 3.45, 27.66], [-9.36, -1.23, 39.56], [-10.09, 1.37, 39.25], [-8.62, 0.85, 37.11], [-10.83, -0.71, 37.08], [-9.37, -1.23, 34.69], [-10.09, 1.37, 34.69], [-8.62, 0.87, 32.32], [-10.83, -0.71, 32.34], [-9.36, -1.3, 29.97], [-10.1, 1.34, 30.09], [-4.94, 1.89, 39.56], [-5.67, 4.49, 39.25], [-4.2, 3.97, 37.11], [-6.42, 2.41, 37.08], [-4.95, 1.89, 34.69], [-5.67, 4.49, 34.69], [-4.22, 3.97, 32.29], [-6.42, 2.41, 32.29], [-4.93, 1.82, 29.81], [-5.68, 4.47, 30.05], [-12.3, -0.19, 39.56], [-8.64, -3.84, 39.25], [-7.17, -4.36, 37.11], [-0.54, 0.33, 37.08], [-12.3, -0.19, 34.69], [-8.64, -3.84, 34.69], [-7.16, -4.34, 32.33], [-0.54, 0.32, 32.33], [-12.33, -0.15, 29.87], [-8.62, -3.85, 30.21], [-7.88, 2.93, 39.56], [-4.22, -0.72, 39.25], [-2.75, -1.23, 37.11], [-4.96, -2.8, 37.08], [-7.88, 2.93, 34.69], [-4.22, -0.71, 34.69], [-2.73, -1.22, 32.29], [-4.96, -2.8, 32.3], [-7.86, 2.89, 29.75], [-4.18, -0.73, 30.16], [-2.01, 0.85, 39.56], [-2.73, 3.45, 39.25], [-10.11, -3.32, 37.11], [-3.48, 1.37, 37.08], [-2.01, 0.85, 34.69], [-2.74, 3.45, 34.69], [-10.13, -3.34, 32.33], [-3.49, 1.37, 32.32], [-1.96, 1.01, 29.69], [-2.74, 3.59, 30.08], [-6.43, -2.27, 39.56], [-7.15, 0.32, 39.25], [-5.69, -0.19, 37.11], [-7.9, -1.76, 37.08], [-6.43, -2.28, 34.69], [-7.16, 0.33, 34.69], [-5.69, -0.2, 32.32], [-7.9, -1.74, 32.35], [-6.43, -2.25, 29.75], [-7.15, 0.39, 30.07]], "largest_force_eV_per_A": 0.03}, "notes_on_the_results": {"warnings": ["r²SCAN all but closes Cu₂SnS₃'s gap, so its edges are less sure.", "The Fermi level has reached r²SCAN's own conduction band, whose carriers hold it back, so the barriers are less sure. The edges are read just behind the relaxed atoms.", "A negative barrier's size isn't reliable, since the edges were corrected after the charge had settled, and the k-mesh misses the band's extremum. It means that there is little or no barrier, and that the other is about the gap."]}, "run_times": ["structure search with the learned potential PET-MAD and D3 (156 atoms): 485 s on 16 vCPUs (AMD EPYC).", "r²SCAN+rVV10 potentials and edges of a bulk crystal in our DFT code (12 atoms): 27 s on 16 vCPUs (Intel Xeon).", "HSE06 band edges of a bulk crystal in our DFT code (12 atoms): 27 s on 16 vCPUs (AMD EPYC).", "r²SCAN+rVV10 relaxation of a slab in our DFT code, 5 runs (60 to 156 atoms): 23 to 405 s each on 16 vCPUs (AMD EPYC, Intel Xeon).", "r²SCAN+rVV10 single point of a slab in our DFT code, 2 runs (156 atoms): 275 to 289 s each on 60 vCPUs (AMD EPYC).", "r²SCAN+rVV10 single point of a slab in our DFT code, 3 runs (60 to 96 atoms): 26 to 142 s each on 16 vCPUs (AMD EPYC, Intel Xeon)."]}